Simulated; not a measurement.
{"property": "cleavage", "host": "BaF2", "host_structure": "fluorite-type", "plane": "(1 1 0)", "series": ["The cleavage of fluorite-type BaF2", "The cleavage of fluorite-type crystals on (1 1 0)"], "definition": "The work of separation is the energy to part the crystal at a cut, per unit area, and so is the sum of the two new faces' energies. The rigid one moves the two sides apart with no atom relaxed, and the traction is its slope with the opening. The cut is the one with the lowest relaxed work that was found in the plane's own cell, and the lowest work also counts any wider cell that was searched. Griffith's toughness is the stress intensity at which a sharp mode-I crack on this plane releases the lowest work, by anisotropic elasticity in plane strain. It is given as a range over the directions of the crack's front. It leaves out lattice trapping and plastic flow, so a ductile metal's real toughness is far higher. The z axis is the plane's normal, so a slab's upper face is (1 1 0).", "method": "r²SCAN in VASP 6.6.1 (a patched build), on 21 atoms that are 15.3 Å thick, in a cell of 4.38 × 6.19 Å, with about 12.5 Å of vacuum once they're apart. The learned potential PET-MAD ranked 3 cuts of the plane's own cell, and searched the lowest for other forms, in 36 relaxations from shakes and bursts of heat. It searched 3 doubled cells and the 2×2 one likewise, for reconstructions and stepped cuts, in 4188 more. r²SCAN then relaxed the starts that are listed, and every value and structure here is DFT's. No atom was added or removed, and a reconstruction of a longer period would be missed. Proposed forms in which a layer peels off were left out, since in a metastable crystal they begin another phase. So were clean faces on which the search's heat or hard shakes had put an atom on another element's site, or sunk one metal below another, which takes diffusion. The slab's middle, with 3 of its atoms, was held as in the crystal. The rest was relaxed on 8 k-points, and the energy is on 18 k-points, with Gaussian smearing of 0.07 eV and, where its faces differ, a dipole correction. A relaxation had that only if the slab has a gap and its two vacuum levels differ by over 1 eV. The closed cell has the same points in the plane, and its cut was opened by lengthening its third vector. All values are from plane waves to 600 eV and the PAW datasets Ba_sv_GW and F_GW_new. Stresses were corrected for the basis's Pulay stress. Moments, parallel on each face, were tried on the atoms that lose bonds, in the rigid cut and in any low slab with a gap under 0.6 eV. A magnetic state is given if it's over 4 meV lower, so where moments are just setting in, a traction can be too high by a few per cent of the peak. PBEsol and r²SCAN+rVV10 repeated the key energies, and the traction at r²SCAN's peak, as single points on its structures, strained to their own lattices, but for r²SCAN+rVV10, which is on r²SCAN's. HSE06 repeated the relaxed work on the unstrained structures and 8 k-points, with r²SCAN's change to the finer mesh added. The other functionals had the starting moments of r²SCAN's magnetic states, and tried no others. Bader's charges are from critic2. Neighbours are listed out to 3.27 Å, or to 1.22 times the nearest one's distance if that is more, and gaps are those on the k-mesh. There is no spin–orbit coupling, zero-point motion or temperature.", "known_errors": "On the cases calculated so far, the main method missed its check against published measurements, most of them taken from abstracts or at second hand: Griffith's toughness was off by 31% (0.18 MPa√m) at the median of 37 measured planes of brittle crystals, and too low in 25, and the order was right in 92% of the pairs whose measurements differ by over 30%. The plane of lowest toughness was one that is seen to cleave most readily in 36 of 47 crystals. In a sample of planes, a finer k-mesh or a thicker slab moved the work by under 1%, but by 3% where a face reconstructs deeply. Single points in a second code, our DFT code, on the same structures gave most works within 2%, and all within about 4%. With dispersion a slab still attracts its images: twice the vacuum raised such functionals' works by up to 0.013 J/m², which is 3% of a layered crystal's. A harder search of the wider cells was then added wherever a wider form competes, except in metallic elements, but such a plane may have a still lower one. The traction is that of the cut of the lowest rigid work, and on the learned potential another cut's peak is over 10% lower in 4% of planes.", "rigid_work_of_separation_J_per_m2": {"r2SCAN": 1.152, "PBEsol": 1.063, "r2SCAN+rVV10": 1.345}, "relaxed_work_of_separation_J_per_m2": {"r2SCAN": 1.001, "PBEsol": 0.905, "r2SCAN+rVV10": 1.182, "HSE06": 0.882}, "relaxed_work_of_separation_in_a_wider_cell_J_per_m2": {"r2SCAN": 0.919, "PBEsol": 0.818, "r2SCAN+rVV10": 1.111, "HSE06": 0.788}, "agreement_on_the_lowest_work": "The methods span 0.323 J/m², or 36% of their mean size.", "peak_traction_GPa": {"r2SCAN": 7.54, "PBEsol": 7.14, "r2SCAN+rVV10": 8.36}, "agreement_on_the_traction": "The methods span 1.22 GPa, or 16% of their mean size.", "opening_at_the_peak_r2SCAN_ang": 0.55, "Griffith_toughness_r2SCAN_MPa_sqrt_m": [0.262, 0.263], "stiffness_along_the_normal_r2SCAN_GPa": 96, "cut": {"bonds_broken_in_the_cell": "4 Ba–F of 2.68 Å, 4 F–F of 3.10 Å", "outermost_atoms": "1 Ba + 2 F on both faces", "gap_between_its_atomic_planes_ang": 2.19, "bonds_broken_per_nm2": 29.5, "rigid_work_per_broken_bond_r2SCAN_eV": 0.24}, "perfect_crystal_r2SCAN": {"space_group": "Fm-3m (225)", "conventional_cell_to_which_the_indices_refer": {"a_ang": 6.194}, "gap_eV": 7.41, "atoms": [{"element": "Ba", "neighbours_ang": "8 F at 2.682", "bader_charge_e": 1.71}, {"element": "F", "neighbours_ang": "4 Ba at 2.682, 6 F at 3.097", "bader_charge_e": -0.86}]}, "rigid_opening_r2SCAN": {"columns": ["opening_ang", "energy_J_per_m2", "traction_GPa", "gap_eV"], "rows": ["0 | 0.0 | 0.0 | 7.42", "0.15 | 0.035 | 4.28 | 7.35", "0.3 | 0.118 | 6.52 | 7.23", "0.45 | 0.223 | 7.42 | 7.11", "0.55 | 0.298 | 7.54 | 7.03", "0.6 | 0.336 | 7.51 | 6.99", "0.8 | 0.481 | 6.93 | 6.83", "1.05 | 0.639 | 5.75 | 6.63", "1.4 | 0.81 | 4.06 | 6.38", "1.9 | 0.964 | 2.33 | 6.08", "2.6 | 1.071 | 0.99 | 5.84", "3.6 | 1.127 | 0.31 | 5.74", "apart | 1.152 | – | 5.98"]}, "starts_on_the_coarser_mesh_r2SCAN": [{"start": "the rigid cut", "work_J_per_m2": 1.0, "ended": "as the one given"}, {"start": "a shake of the best", "work_J_per_m2": 1.0}, {"start": "the potential's lowest", "cells": 2, "cut": "another, which is stepped", "work_J_per_m2": 0.92, "ended": "as the one given"}, {"start": "a shake of the best", "cells": 2, "cut": "another, which is stepped", "work_J_per_m2": 0.92}], "relaxed_slab_r2SCAN": {"slab_gap_eV": 6.36, "ionisation_energy_of_the_highest_filled_level_which_may_be_a_surface_state_eV": 6.71, "outermost_atoms_of_either_face": [{"element": "F", "depth_ang": 0.0, "moved_outwards_ang": -0.07, "moved_sideways_ang": 0.11, "neighbours_ang": "2 Ba at 2.622, 1 Ba at 2.640, 1 F at 2.879, 2 F at 3.056", "bader_charge_e": -0.86}, {"element": "Ba", "depth_ang": 0.07, "moved_outwards_ang": -0.14, "moved_sideways_ang": 0.0, "neighbours_ang": "2 F at 2.571, 4 F at 2.622", "bader_charge_e": 1.71}, {"element": "Ba", "depth_ang": 2.06, "moved_outwards_ang": 0.07, "moved_sideways_ang": 0.0, "neighbours_ang": "2 F at 2.640, 4 F at 2.689, 2 F at 2.728", "bader_charge_e": 1.72}, {"element": "F", "depth_ang": 2.13, "moved_outwards_ang": -0.01, "moved_sideways_ang": 0.01, "neighbours_ang": "1 Ba at 2.571, 3 Ba at 2.688, 2 F at 3.056, 3 F at 3.082, 1 F at 3.117", "bader_charge_e": -0.85}], "structure": {"cell_ang": [[4.38, 0.0, 0.0], [0.0, 6.194, 0.0], [0.0, 0.0, 25.6]], "atoms_ang": ["Ba 2.190 3.097 6.388", "F 0.000 -1.658 6.318", "F -4.380 -10.731 6.318", "Ba 4.380 6.194 8.373", "F 2.190 1.559 8.448", "F -2.190 -7.753 8.448", "Ba 6.570 9.292 10.650", "F 4.380 4.649 10.620", "F 0.000 -4.649 10.620", "Ba 8.760 12.389 12.820", "F 6.570 7.743 12.820", "F 2.190 -1.549 12.820", "Ba 10.950 15.486 14.991", "F 8.760 10.843 15.020", "F 4.380 1.546 15.020", "Ba 13.140 18.583 17.267", "F 10.950 13.948 17.193", "F 6.570 4.636 17.193", "Ba 15.331 21.681 19.252", "F 13.140 16.926 19.322", "F 8.760 7.852 19.322"]}}, "slab_in_the_wider_cell_r2SCAN": {"cell": "4.38 × 12.39 Å", "sort": "a stepped cut, which shares the atoms otherwise between the sides", "slab_gap_eV": 6.61, "ionisation_energy_of_the_highest_filled_level_which_may_be_a_surface_state_eV": 7.02, "outermost_atoms_of_either_face": [{"element": "F", "depth_ang": 0.0, "neighbours_ang": "2 Ba at 2.649, 1 Ba at 2.676, 1 F at 2.979, 2 F at 3.060", "bader_charge_e": -0.87}, {"element": "Ba", "depth_ang": 0.08, "neighbours_ang": "2 F at 2.543, 4 F at 2.650", "bader_charge_e": 1.71}, {"element": "F", "depth_ang": 2.14, "neighbours_ang": "1 Ba at 2.543, 1 Ba at 2.664, 2 Ba at 2.709, 2 F at 2.989, 4 F at 3.064", "bader_charge_e": -0.85}, {"element": "Ba", "depth_ang": 2.14, "neighbours_ang": "2 F at 2.594, 1 F at 2.635, 1 F at 2.655, 1 F at 2.676, 2 F at 2.709", "bader_charge_e": 1.72}, {"element": "F", "depth_ang": 2.14, "neighbours_ang": "1 Ba at 2.542, 1 Ba at 2.663, 2 Ba at 2.709, 2 F at 2.989, 4 F at 3.062", "bader_charge_e": -0.85}], "structure": {"cell_ang": [[4.38, 0.0, 0.0], [0.0, 12.389, 0.0], [0.0, 0.0, 27.8]], "atoms_ang": ["Ba -2.190 3.099 6.412", "F -2.190 1.600 8.465", "F 4.380 -10.778 6.329", "Ba -4.381 12.394 8.469", "F 0.000 4.589 6.332", "F 2.190 -1.384 8.511", "Ba -4.381 6.188 8.476", "F -4.381 4.649 10.617", "F 2.190 -7.796 8.470", "Ba -6.571 15.482 10.671", "F -2.190 7.577 8.517", "F 0.000 1.546 10.608", "Ba -6.571 9.294 10.556", "F -6.571 7.743 12.820", "F 0.000 -4.654 10.636", "Ba -8.761 18.583 12.820", "F -4.381 10.846 10.627", "F -2.190 4.645 12.820", "Ba -8.761 12.388 12.820", "F -8.761 10.840 15.010", "F -2.190 -1.549 12.820", "Ba -10.951 21.680 15.010", "F -6.571 13.937 12.820", "F -4.381 7.743 15.010", "Ba -10.951 15.486 15.010", "F -10.951 13.945 17.193", "F -4.381 1.548 15.010", "Ba -13.141 24.774 17.273", "F -8.761 17.034 15.010", "F -6.571 10.834 17.203", "Ba -13.141 18.586 17.158", "F -13.141 17.086 19.360", "F -6.571 4.641 17.212", "Ba -15.331 27.880 19.354", "F -10.951 20.134 17.222", "F -8.761 14.102 19.312", "Ba -15.331 21.674 19.360", "F -15.331 20.069 21.501", "F -8.761 7.690 19.364", "Ba -17.521 30.970 21.417", "F -13.141 23.063 19.318", "F -10.951 17.090 21.497"]}}, "run_times": ["r²SCAN relaxation of the crystal, in VASP (3 atoms): 126 s on 16 vCPUs (AMD EPYC).", "a search of cuts and their faces on the learned potential PET-MAD (21 atoms): 114 s on 16 vCPUs (AMD EPYC).", "r²SCAN relaxation of a slab, in VASP (21 atoms): 651 s on 16 vCPUs (AMD EPYC).", "r²SCAN relaxation of a slab, from a shake, in VASP (21 atoms): 671 s on 16 vCPUs (AMD EPYC).", "r²SCAN single point of the closed cell, in VASP, 2 runs (21 atoms): 95 to 199 s each on 16 vCPUs (AMD EPYC).", "r²SCAN single point of a slab, in VASP, 3 runs (21 atoms): 212 to 616 s each on 16 vCPUs (AMD EPYC).", "r²SCAN single point of a partly opened cut, in VASP, 11 runs (21 atoms): 181 to 320 s each on 16 vCPUs (AMD EPYC, Intel Xeon).", "PBEsol relaxation of the crystal, in VASP (3 atoms): 22 s on 16 vCPUs (Intel Xeon).", "PBEsol single point of the closed cell, in VASP (21 atoms): 184 s on 16 vCPUs (AMD EPYC).", "PBEsol single point of a slab, in VASP, 2 runs (21 atoms): 189 to 304 s each on 16 vCPUs (AMD EPYC).", "PBEsol single point of a partly opened cut, in VASP (21 atoms): 189 s on 16 vCPUs (AMD EPYC).", "r²SCAN+rVV10 single point of the closed cell, in VASP (21 atoms): 184 s on 16 vCPUs (AMD EPYC).", "r²SCAN+rVV10 single point of a slab, in VASP, 2 runs (21 atoms): 352 to 699 s each on 16 vCPUs (AMD EPYC).", "r²SCAN+rVV10 single point of a partly opened cut, in VASP (21 atoms): 233 s on 16 vCPUs (AMD EPYC).", "HSE06 single point of the closed cell, in VASP (21 atoms): 885 s on 32 vCPUs (AMD EPYC).", "HSE06 single point of a slab, in VASP, 3 runs (21 to 42 atoms): 1,202 to 4,493 s each on 32 vCPUs (AMD EPYC).", "a search of faces in a wider cell on the learned potential PET-MAD, 8 runs (42 to 84 atoms): 760 to 6,998 s each on 16 vCPUs (AMD EPYC, Intel Xeon).", "r²SCAN relaxation of a slab, in VASP, 2 runs (42 atoms): 801 to 990 s each on 32 vCPUs (AMD EPYC).", "r²SCAN relaxation of a slab, from a shake, in VASP (42 atoms): 2,187 s on 32 vCPUs (AMD EPYC).", "r²SCAN single point of a slab, in VASP, 4 runs (42 atoms): 561 to 1,094 s each on 32 vCPUs (AMD EPYC).", "PBEsol single point of a slab, in VASP, 2 runs (42 atoms): 560 to 678 s each on 32 vCPUs (AMD EPYC).", "r²SCAN+rVV10 single point of a slab, in VASP, 2 runs (42 atoms): 1,001 to 1,361 s each on 32 vCPUs (AMD EPYC, Intel Xeon).", "r²SCAN phonons and stiffness of the unstrained crystal, in VASP (24 atoms): 482 s on 32 vCPUs (AMD EPYC)."]}